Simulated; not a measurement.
{"formula": "ScMn4As2", "space_group": "P4_2/mnm", "property": "orbital make-up of the electronic states", "method": {"name": "r²SCAN, with Löwdin's projections of the states", "program": "our DFT code", "known_error": "In our tests on 61 crystals, our DFT code and VASP agreed within 0.05 eV on a centre and 1 point on a share nine times in ten, but another choice of orbitals often changes a share by 10 to 60% of itself, and typically moves a centre by 0.1 eV, or by 0.3 for an early metal's d and 0.7 for a metal's p."}, "notes": ["Our DFT code projects the states on free atoms' orbitals, made orthogonal by Löwdin's method, and our own script averages over energy, so counts and shares are approximate.", "A shell's centre is the mean energy of the middle 80% of its filled states, over all its element's atoms, and its marks are the means around their 10% and 90% points. Its count includes its share of the bonds, so a formally empty shell has one too.", "Energies are from the Fermi level, and states are counted down to −12 eV, or −17 for Sc 3d, As 4s and As 4p. A shell may have gaps between its marks, so its centre is a mean and needn't be a level. Weight in a distant band can pull a mark far out, and the centre too.", "Densities of states are of both spins, and are converged to about 5%, except beside narrow peaks and in dips. Those at the Fermi level are averaged over about 0.1 eV, so beside a steep edge they take in its tail.", "The rest of the states lies in shells that aren't named, such as most elements' outer s, or in no orbital, as between the atoms. Most metals' empty p shells aren't projected on, so their neighbours' counts and shares take in part of that weight.", "The d shell of Sc is wide enough to take in part of the neighbours' states, so its weight in the filled states and at the Fermi level can be too high.", "The remaining notes are on the crystal's structure and ground state.", "r²SCAN can give a metal moments that are too large, or that the real one lacks, and can choose the wrong order.", "r²SCAN's large moments on Mn made several metals' volumes over 5% too large in our tests."], "values": {"filled_shells": {"Sc 3d": {"electrons_per_atom": 2.0, "centre_eV": -2.31, "lower_mark_eV": -7.0, "upper_mark_eV": -0.4}, "Mn 3d": {"electrons_per_atom": 5.7, "centre_eV": -2.93, "lower_mark_eV": -4.9, "upper_mark_eV": -0.9}, "As 4s": {"electrons_per_atom": 1.6, "centre_eV": -12.62, "lower_mark_eV": -13.1, "upper_mark_eV": -9.0}, "As 4p": {"electrons_per_atom": 4.1, "centre_eV": -4.72, "lower_mark_eV": -6.6, "upper_mark_eV": -1.9}}, "states_at_the_fermi_level_per_eV_per_atom": 0.48, "mean_states_per_eV_per_atom_in_ranges_from_the_fermi_level": {"−1.5 to 0 eV": 0.56, "−0.3 to 0 eV": 0.51, "0 to 0.3 eV": 0.61, "0 to 1.5 eV": 0.92}, "shares_at_the_fermi_level_percent": {"Mn 3d": 68, "Sc 3d": 18, "As 4p": 4, "the rest": 11}, "states_at_the_fermi_level_per_eV_per_atom_of_its_element": {"Sc 3d": 0.6, "Mn 3d": 0.57, "As 4s": 0.005, "As 4p": 0.059}}, "structure": {"cell": {"a": 7.449, "c": 3.892}, "sites": [["Sc", "2a", 0, 0, 0], ["Mn", "8i", 0.1495, 0.5944, 0], ["As", "4f", 0.3012, 0.3012, 0]], "relaxed_in": "r²SCAN", "starting_structure": "a guess, made by putting other elements into another crystal's structure, and relaxing or resizing it with learned potentials"}, "ground_state": {"method": "r²SCAN", "program": "our DFT code", "energy_above_hull_meV_per_atom": 105, "magnetic_order": "antiferromagnetic"}, "notes_on_the_results": {"notes": ["Within 1.5 eV of the Fermi level the density of states, per eV and atom and averaged over about 0.1 eV, is highest (1.43) at +1.45 eV. Within 1.5 eV of the Fermi level it is lowest (0.37) at −0.45 eV."]}, "run_times": {"this_property": ["Our DFT code, r²SCAN single point with density of states (14 atoms, 225 k-points, 1,377-point k-mesh for the density of states, spin-polarised): 91 s on 16 vCPUs (Intel Xeon)."]}}